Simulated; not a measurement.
{"property": "nucleation of a metal on a surface: a small cluster, flat against heaped", "metal": "Sb", "atoms": 4, "substrate": "Ti(0001)", "series": ["Sb clusters on Ti(0001), by the number of atoms", "Clusters of 4 atoms on Ti(0001), by the metal", "Clusters of 4 Sb atoms, by the substrate"], "slab": "The slab was cut from the bulk crystal, and its lowest 32 atoms are held. Its cell has 64 atoms.", "method": "Plane-wave PAW DFT, with a dipole correction, a 3×3 k-mesh and 0.15 eV of Gaussian smearing, from which the energies are extrapolated to none. PBEsol (cutoff 420 eV) chose the structures. r²SCAN+rVV10 (450 eV) and RPBE (420 eV) relaxed those again wherever they give a value, with no wider search. Each of these has its own lattice constant, with r²SCAN+rVV10's c/a. In the DFT code each final energy had a search for lower electronic states with collinear spins, which doesn't try every magnetic order. There is no spin–orbit, zero-point or thermal term, and no vibrations were calculated. The free atom is in each method's lowest state, which needn't be the real atom's.", "search": "The learned potentials PET-MAD-S v1.6.0 and PET-OMat-S v1.0.0 (with D3) relaxed 220 random, grown and altered starts, and any that split or came within 4.3 Å of its periodic image was dropped. PBEsol at 420 eV on a 2×2 k-mesh shifted off Γ began to relax 10 of their low structures, and went on with 7, of which 4 had the full settings. A potential also chose some of the relaxations' steps, but every structure here ends on DFT's own forces (at most 0.06 eV/Å, or 0.08 in the other relaxed methods).", "definitions": "A cluster is heaped if an atom sits on top of others, or stands over 1.2 Å above one and clearly further from the slab, so an upright one counts. Any other is called flat, and can be tilted, puckered or even three-dimensional. Either may be a saddle. One under which a bond of the slab has parted counts apart, as reacted. Reactions, alloying and defects weren't searched for. But for their difference, the energies are of the lower of flat and heaped, and a positive binding is a gain.", "known_errors": "This method missed our own marks against measurements. In r²SCAN+rVV10, dimers' binding on metals had a median error of 47% (0.09 eV; always guessing the measured median gives 34%), too strong in 6 of 14, with the right sign in 10 of 11 changes over 0.1 eV. Lone atoms' binding, nearly all on metals, had a median error of 26% (0.53 eV; always guessing the measured median gives 15%), too strong in 21 of 26, with the right sign in 48 of 62 changes over 0.1 eV. Whether the flat cluster of six is the lower gave the observed wetting in 50 of 59 pairs, and wrongly said 'wets' in 9 and 'does not wet' in 0, while guessing that metals alone are wetted gets 50. No nitride, silica or passivated face was among these. A search of twice the effort from another seed, on 25 random pairs of this sort, ended over 0.1 eV lower for 8 of 129 structures and as much higher for 1 (by at most 1.2 eV, or 11% of that one's binding against free atoms). It found 6 forms that the first hadn't, and missed 3. With a denser mesh (and a metal one layer thicker) or a wider sheet, the binding per atom of 12 clusters of four against free atoms moved by at most 0.09 eV (2%). Heaped less flat moved by at most 0.11 eV (10% of its mean size), but for one case whose new search missed the lowest heap, by 2.0 eV.", "doubts": ["Some of these results are doubtful; see the notes after them."], "energies_eV": {"heaped less flat, for the whole cluster (positive if flat is lower)": {"PBEsol": 4.69, "RPBE": 4.09}, "binding per atom, against lone adatoms": {"PBEsol": -0.04, "RPBE": -0.1}, "binding of the last atom, against a lone adatom": {"PBEsol": -0.13, "RPBE": -0.2}, "binding per atom, against free atoms": {"PBEsol": 4.8, "RPBE": 3.86}, "binding against two clusters, of 2 and 2 atoms": {"PBEsol": -0.1, "RPBE": -0.24}}, "agreement_on_the_sign": {"heaped less flat, for the whole cluster (positive if flat is lower)": "all 2 methods agree", "binding per atom, against lone adatoms": "too close to tell, as a value is within 0.04 eV of zero"}, "changes_of_form": ["In r²SCAN+rVV10 the flat cluster fell apart."], "structures_in_PBEsol": {"surface_cell_ang": [[11.6, 0.0], [5.8, 10.05]], "flat": {"shape": "planar", "raised_atoms": 0, "distances_between_neighbours_ang": [3.15, 3.22, 3.27, 3.42], "each_atom's_nearest_in_the_slab_ang": ["Ti 2.62, Ti 2.96, Ti 2.99", "Ti 2.75, Ti 2.88, Ti 3.12", "Ti 2.67, Ti 2.90", "Ti 2.67, Ti 2.94"], "heights_over_the_clean_slab's_highest_atom_but_H_ang": [2.05, 2.31, 2.17, 2.14], "largest_move_of_a_slab_atom_but_H_ang": 0.41, "atoms'_Hirshfeld_moments_muB": [0.0, 0.0, 0.0, 0.0], "moment_of_the_cell_muB": 11.9, "work_function_eV": 4.61, "binding_within_the_cluster_lifted_off_and_frozen_eV": 4.89, "binding_of_that_frozen_cluster_to_the_slab_eV": 14.33, "distance_to_its_periodic_image_ang": 5.8, "atoms_from_its_middle_ang": ["Sb 1.62 3.41 -0.12", "Sb 0.36 0.41 0.14", "Sb -2.49 -1.09 0.00", "Sb 0.51 -2.73 -0.03"], "nearest_slab_atoms_ang": ["Ti 2.55 4.15 -2.46", "Ti -3.56 -1.09 -2.44", "Ti 0.92 -3.66 -2.50", "Ti 0.93 1.51 -2.31", "Ti -0.57 -1.03 -2.17", "Ti -0.53 3.97 -2.08", "Ti 2.19 -1.02 -1.95", "Ti -2.02 1.29 -1.90", "Ti -1.86 -3.45 -1.89", "Ti 3.64 1.61 -1.98"]}, "heaped": {"shape": "planar", "raised_atoms": 2, "distances_between_neighbours_ang": [2.65, 2.8, 2.8], "each_atom's_nearest_in_the_slab_ang": ["Ti 2.71, Ti 2.71, Ti 2.87", "Ti 2.71, Ti 2.72, Ti 2.87", "Ti 4.76", "Ti 4.79"], "heights_over_the_clean_slab's_highest_atom_but_H_ang": [1.97, 2.01, 4.67, 4.66], "largest_move_of_a_slab_atom_but_H_ang": 0.32, "atoms'_Hirshfeld_moments_muB": [0.0, 0.0, 0.0, 0.0], "moment_of_the_cell_muB": 11.6, "work_function_eV": 4.38, "binding_within_the_cluster_lifted_off_and_frozen_eV": 6.85, "binding_of_that_frozen_cluster_to_the_slab_eV": 7.68, "distance_to_its_periodic_image_ang": 8.2, "atoms_from_its_middle_ang": ["Sb 0.00 -2.12 -1.36", "Sb 0.01 2.17 -1.32", "Sb 0.00 1.30 1.34", "Sb -0.01 -1.35 1.33"], "nearest_slab_atoms_ang": ["Ti 1.68 -2.41 -3.46", "Ti 1.67 2.51 -3.43", "Ti -1.69 -2.41 -3.46", "Ti -1.68 2.51 -3.42", "Ti 0.00 0.04 -3.25", "Ti 0.00 -4.68 -3.24", "Ti 0.00 4.85 -3.21"]}}, "lone_adatom": {"binding_against_the_free_atom_eV": {"PBEsol": 4.84, "r²SCAN+rVV10": 4.54, "RPBE": 3.95}, "in_PBEsol": {"each_atom's_nearest_in_the_slab_ang": ["Ti 2.71, Ti 2.72, Ti 2.93, Ti 3.04"], "heights_over_the_clean_slab's_highest_atom_but_H_ang": [1.98], "largest_move_of_a_slab_atom_but_H_ang": 0.28, "atoms'_Hirshfeld_moments_muB": [0.0], "moment_of_the_cell_muB": 14.9, "work_function_eV": 4.55}}, "free_atom's_unpaired_electrons": {"PBEsol": 3.0, "r²SCAN+rVV10": 3.0, "RPBE": 3.0}, "clean_slab_in_PBEsol": {"work_function_eV": 4.47}, "other_runs": "Those of the lone adatom, the clean slab and the other references are in this pair's record of two atoms, and each smaller cluster's in its own.", "notes_on_the_results": {"doubts": ["The program questioned the state or energy of the lone adatom in PBEsol (unconfirmed_state), the flat cluster of 3 in PBEsol (unconfirmed_state), the flat cluster in PBEsol (unconfirmed_state), the heaped cluster in PBEsol (unconfirmed_state) and the clean slab in PBEsol (unconfirmed_state).", "The clean slab is magnetic in PBEsol, r²SCAN+rVV10 and RPBE, which may be an artefact, and the energies there include whatever of that magnetism the metal quenches."]}, "run_times": ["search for a cluster's structures on the learned potential PET-MAD-S v1.6.0 (68 atoms): 1,039 s on 8 vCPUs (AMD EPYC).", "search for a cluster's structures on the learned potential PET-OMat-S v1.0.0 (68 atoms): 459 s on 8 vCPUs (AMD EPYC).", "PBEsol points of a first look at a cluster (first steps chosen on PET-MAD-S v1.6.0, corrected to them), in the DFT code, 5 runs (68 atoms): 155 to 565 s each on 8 vCPUs (AMD EPYC, AMD EPYC 9755, Intel Xeon).", "PBEsol points of a first look at a cluster (first steps chosen on PET-OMat-S v1.0.0, corrected to them), in the DFT code, 5 runs (68 atoms): 299 to 450 s each on 8 vCPUs (AMD EPYC 9755, Intel Xeon).", "PBEsol points that relax a cluster (first steps chosen on PET-OMat-S v1.0.0, corrected to them), in the DFT code, 4 runs (68 atoms): 286 to 1,368 s each on 8 vCPUs (AMD EPYC 9755, Intel Xeon).", "PBEsol points that relax a cluster (first steps chosen on PET-MAD-S v1.6.0, corrected to them), in the DFT code, 3 runs (68 atoms): 313 to 1,126 s each on 8 vCPUs (AMD EPYC 9755).", "PBEsol points that relax a cluster, with the search for lower states (first steps chosen on PET-OMat-S v1.0.0, corrected to them), in the DFT code, 3 runs (68 atoms): 4,287 to 8,289 s each on 16 vCPUs (Intel Xeon).", "PBEsol points that relax a cluster, with the search for lower states (first steps chosen on PET-MAD-S v1.6.0, corrected to them), in the DFT code (68 atoms): 1,115 s on 16 vCPUs (AMD EPYC).", "r²SCAN+rVV10 points that relax a cluster, with the search for lower states (first steps chosen on PET-OMat-S v1.0.0, corrected to them), in the DFT code, 2 runs (68 atoms): 869 to 2,270 s each on 16 vCPUs (AMD EPYC).", "RPBE points that relax a cluster, with the search for lower states (first steps chosen on PET-OMat-S v1.0.0, corrected to them), in the DFT code, 2 runs (68 atoms): 901 to 1,346 s each on 16 vCPUs (AMD EPYC, Intel Xeon).", "PBEsol single points of a cluster lifted off its slab, with the search for lower states, in the DFT code, 2 runs (4 atoms): 17 to 33 s each on 8 vCPUs (AMD EPYC 9755)."]}